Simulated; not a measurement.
{"series": "Ordered monolayers: R = 1H,1H,2H,2H-perfluorohexyl; bare TiN(100); 3.20 molecules per nm²", "what_changes": "the head", "about": "These values are gathered from the members' own records, and the series may have further members that aren't given here. A pair of members is compared in the methods that have both. The methods disagree on it if two put it in opposite orders, each by more than any stated margin, and it's otherwise too close to tell if one is within that margin. Signs are counted likewise. A percentage is null where the mean size is within the margin. Agreement between methods doesn't show that they're right.", "quantities": [{"quantity": "the energy of the equation, per molecule, in eV", "methods_and_checks": ["Plane-wave PAW DFT in VASP 6.6.1, at 0 K with no vibrations. rev-vdW-DF2 relaxed the structures, and r²SCAN+rVV10, optB88-vdW and BEEF-vdW are single points on those. These calculations missed our marks against measured monolayers, as their changes of work function are off by 69 to 87%, mostly too negative, and their energies are unchecked. A second, harder search of 55 random layers found a packing over 0.1 eV lower for 3 of them, by up to 0.3 eV (16%). It moved their changes of work function, which depend strongly on the packing, by about 0.14 eV (12%) on average, and by up to 1.6 eV."], "members": [{"member": "R–COOH → RCOO* + ½ H₂", "rev-vdW-DF2": -2.6, "r²SCAN+rVV10": -3.01, "optB88-vdW": -3.04, "BEEF-vdW": -2.44}, {"member": "R–PO(OH)₂ → RPO₃H* + ½ H₂", "rev-vdW-DF2": -3.42, "r²SCAN+rVV10": -3.82, "optB88-vdW": -3.87, "BEEF-vdW": -3.16}, {"member": "R–SH → RS* + ½ H₂", "rev-vdW-DF2": -1.59, "r²SCAN+rVV10": -1.86, "optB88-vdW": -1.96, "BEEF-vdW": -1.4}], "agreement": {"margin": 0.1, "all methods": {"on_each_member's_sign": {"agree": 3, "disagree": 0}, "on_each_pair's_order": {"agree": 3, "disagree": 0}}, "r²SCAN+rVV10 against rev-vdW-DF2": {"on_each_member's_sign": {"agree": 3, "disagree": 0}, "on_each_pair's_order": {"agree": 3, "disagree": 0}, "mean_difference": -0.36, "mean_absolute_difference_as_percent_of_the_mean_size": 14.2, "mean_absolute_difference_in_changes_between_members_as_percent_of_their_mean_size": 7.7}, "optB88-vdW against rev-vdW-DF2": {"on_each_member's_sign": {"agree": 3, "disagree": 0}, "on_each_pair's_order": {"agree": 3, "disagree": 0}, "mean_difference": -0.42, "mean_absolute_difference_as_percent_of_the_mean_size": 16.6, "mean_absolute_difference_in_changes_between_members_as_percent_of_their_mean_size": 4.4}, "BEEF-vdW against rev-vdW-DF2": {"on_each_member's_sign": {"agree": 3, "disagree": 0}, "on_each_pair's_order": {"agree": 3, "disagree": 0}, "mean_difference": 0.203, "mean_absolute_difference_as_percent_of_the_mean_size": 8.0, "mean_absolute_difference_in_changes_between_members_as_percent_of_their_mean_size": 5.5}}}, {"quantity": "the change of work function, in eV", "methods_and_checks": ["Plane-wave PAW DFT in VASP 6.6.1, at 0 K with no vibrations. rev-vdW-DF2 relaxed the structures, and r²SCAN+rVV10, optB88-vdW and BEEF-vdW are single points on those. These calculations missed our marks against measured monolayers, as their changes of work function are off by 69 to 87%, mostly too negative, and their energies are unchecked. A second, harder search of 55 random layers found a packing over 0.1 eV lower for 3 of them, by up to 0.3 eV (16%). It moved their changes of work function, which depend strongly on the packing, by about 0.14 eV (12%) on average, and by up to 1.6 eV."], "members": [{"member": "R–COOH → RCOO* + ½ H₂", "rev-vdW-DF2": 1.14, "r²SCAN+rVV10": 1.26, "optB88-vdW": 1.19, "BEEF-vdW": 1.28}, {"member": "R–PO(OH)₂ → RPO₃H* + ½ H₂", "rev-vdW-DF2": 1.53, "r²SCAN+rVV10": 1.67, "optB88-vdW": 1.57, "BEEF-vdW": 1.67}, {"member": "R–SH → RS* + ½ H₂", "rev-vdW-DF2": 1.98, "r²SCAN+rVV10": 2.18, "optB88-vdW": 2.03, "BEEF-vdW": 2.11}], "agreement": {"margin": 0.3, "all methods": {"on_each_member's_sign": {"agree": 3, "disagree": 0}, "on_each_pair's_order": {"agree": 3, "disagree": 0}}, "r²SCAN+rVV10 against rev-vdW-DF2": {"on_each_member's_sign": {"agree": 3, "disagree": 0}, "on_each_pair's_order": {"agree": 3, "disagree": 0}, "mean_difference": 0.153, "mean_absolute_difference_as_percent_of_the_mean_size": 9.9, "mean_absolute_difference_in_changes_between_members_as_percent_of_their_mean_size": 9.5}, "optB88-vdW against rev-vdW-DF2": {"on_each_member's_sign": {"agree": 3, "disagree": 0}, "on_each_pair's_order": {"agree": 3, "disagree": 0}, "mean_difference": 0.0467, "mean_absolute_difference_as_percent_of_the_mean_size": 3.0, "mean_absolute_difference_in_changes_between_members_as_percent_of_their_mean_size": 1.2}, "BEEF-vdW against rev-vdW-DF2": {"on_each_member's_sign": {"agree": 3, "disagree": 0}, "on_each_pair's_order": {"agree": 3, "disagree": 0}, "mean_difference": 0.137, "mean_absolute_difference_as_percent_of_the_mean_size": 8.8, "mean_absolute_difference_in_changes_between_members_as_percent_of_their_mean_size": 1.2}}}]}